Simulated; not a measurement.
{"property": "segregation of a dopant, solute or vacancy to a planar fault", "host": "ZnSe", "host_structure": "zinc-blende", "fault": "intrinsic stacking fault on (1 1 1)", "guest": "Co on a site of Zn, neutral", "series": ["Guests on sites of Zn at the intrinsic stacking fault on (1 1 1) in zinc-blende ZnSe"], "definition": "A segregation energy is that of the cell with the guest at a site, less that with it at the reference, 12.7 Å from the fault's middle. A negative one means that the fault binds the guest. The record is for this charge alone, which needn't be the stable one.", "method": "r²SCAN, with plane waves and PAW, in a fixed periodic cell of 192 sites, in which the faults lie 26 Å apart and the guest 13.9 Å from its images. The learned potential PET-MAD, which knows no charge, relaxed 20 starts, with the guest or its neighbours pushed off each site. r²SCAN relaxed every atom, from each ideal site, shaken and without symmetry. The plane waves faded out smoothly about a cutoff of 510 eV, with Gaussian smearing of 0.01 eV, and energies are taken to zero width. The k-mesh was 2×2×1, shifted off Γ. The DFT code's search for lower electronic states ran on each final structure, and included magnetic ones. HSE06 and PBEsol repeated the main sites as single points on r²SCAN's structures, at 390 and 390 eV. The structures were scaled by 0.994 for PBEsol, which brings the pure host to that functional's own volume. There is no spin–orbit coupling, and no vibration or temperature. Neighbours are listed out to 2.99 Å, or to 1.22 times the nearest one's distance if that is more.", "known_errors": "No segregation energy has been checked against a measurement. Wider or longer cells moved ten guests' energies by 0.003 eV (3%) on average, and at most by 0.019. A search with about three times the starts, and harder shakes, changed one of 32 cases drawn at random by over 0.01 eV: an interstitial H, by 0.08. None of those guests had a lone pair.", "segregation_energy_on_the_site_nearest_the_fault's_middle_eV": {"r2SCAN": 0.021, "HSE06": 0.012, "PBEsol": 0.035}, "agreement": "The methods agree on the sign. They span 0.023, or 101% of their mean size.", "lowest_site_near_the_fault": {"height_ang": 3.69, "segregation_energy_eV": {"r2SCAN": 0.005, "HSE06": 0.001, "PBEsol": 0.01}}, "sites": [{"height_ang": 0.41, "segregation_energy_eV": {"r2SCAN": 0.021, "HSE06": 0.012, "PBEsol": 0.035}, "r2SCAN": {"without_the_guest": {"stacking": "hexagonal", "neighbours_ang": "4 Se at 2.457", "bader_charge_e": 0.84}, "neighbours_ang": "3 Se at 2.423, 1 Se at 2.435", "move_off_the_site_ang": 0.01, "bader_charge_e": 0.84, "moment_muB": 2.47, "gap_on_a_mesh_that_misses_the_band_edges_eV": 1.84}}, {"height_ang": -2.87, "segregation_energy_eV": {"r2SCAN": 0.016, "HSE06": 0.01, "PBEsol": 0.025}, "r2SCAN": {"without_the_guest": {"stacking": "hexagonal", "neighbours_ang": "4 Se at 2.456", "bader_charge_e": 0.84}, "neighbours_ang": "3 Se at 2.422, 1 Se at 2.434", "move_off_the_site_ang": 0.01, "bader_charge_e": 0.84, "moment_muB": 2.47, "gap_on_a_mesh_that_misses_the_band_edges_eV": 1.84}}, {"height_ang": 3.69, "segregation_energy_eV": {"r2SCAN": 0.005, "HSE06": 0.001, "PBEsol": 0.01}, "r2SCAN": {"without_the_guest": {"stacking": "cubic", "neighbours_ang": "4 Se at 2.454", "bader_charge_e": 0.84}, "neighbours_ang": "4 Se at 2.422", "move_off_the_site_ang": 0.0, "bader_charge_e": 0.84, "moment_muB": 2.47, "gap_on_a_mesh_that_misses_the_band_edges_eV": 1.86}}, {"height_ang": 10.23, "segregation_energy_eV": {"r2SCAN": 0.0}, "r2SCAN": {"without_the_guest": {"stacking": "cubic", "neighbours_ang": "4 Se at 2.454", "bader_charge_e": 0.84}, "neighbours_ang": "4 Se at 2.421", "move_off_the_site_ang": 0.0, "bader_charge_e": 0.84, "moment_muB": 2.47, "gap_on_a_mesh_that_misses_the_band_edges_eV": 1.87}}, {"height_ang": -12.69, "role": "the reference", "stands_at_eV": 0.0, "r2SCAN": {"without_the_guest": {"stacking": "cubic", "neighbours_ang": "4 Se at 2.454", "bader_charge_e": 0.84}, "neighbours_ang": "4 Se at 2.421", "move_off_the_site_ang": 0.0, "bader_charge_e": 0.84, "moment_muB": 2.47, "gap_on_a_mesh_that_misses_the_band_edges_eV": 1.88}}], "change_in_the_fault's_energy_for_each_percent_of_those_sites_mJ_per_m2": {"about": "It's an estimate for dilute guests spread at random, with no segregation. One part sums the energies on the 3 atomic planes of Zn nearest the fault, and is uncertain by about 0.2, from the reference alone. The other is from the fault's own stress, as each per cent changes the lattice by −0.016%, taken as alike along all axes.", "r2SCAN": 0.4, "its_parts": {"from_the_sites": 0.5, "from_the_lattice": 0.0}}, "relaxation_volume_at_the_reference_from_the_cell's_pressure_r2SCAN_ang3": -2.2, "clean_fault_r2SCAN": {"energy_mJ_per_m2": 18.9, "expansion_along_the_normal_ang": 0.024, "volume_for_each_site_ang3": 22.77}, "perfect_crystal_r2SCAN": {"space_group": "F-43m (216)", "unstrained_cell_to_which_the_indices_refer": {"a_ang": 5.667, "b_ang": 5.667, "c_ang": 5.667, "alpha": 90.0, "beta": 90.0, "gamma": 90.0}, "bulk_modulus_at_fixed_shape_and_sites_GPa": 65, "unstrained_gap_eV": 1.88}, "structures_r2SCAN": {"about": "The atoms are those nearest the guest, in Å from it, with z along the fault's normal.", "cell_ang": [[12.021, -6.94, 0.0], [0.0, 13.88, 0.0], [0.0, 0.0, 26.197]], "at_a_height_of_0.41_ang": ["Co 0.000 0.000 0.000", "Se -1.980 -1.143 -0.803", "Se 0.000 2.287 -0.802", "Se 1.980 -1.143 -0.803", "Se 0.000 0.000 2.435", "Zn -2.001 -1.155 -3.264", "Zn 0.000 2.311 -3.264", "Zn 2.001 -1.155 -3.264", "Zn 2.000 3.464 0.013", "Zn 4.000 0.000 0.013", "Zn -2.000 -3.464 0.013", "Zn 2.000 -3.464 0.013", "Zn -4.000 0.000 0.013", "Zn -2.000 3.464 0.013", "Zn -1.996 -1.152 3.285", "Zn 0.000 2.305 3.285", "Zn 1.996 -1.152 3.285", "Se 0.000 0.000 -4.097"], "at_the_reference": ["Co 0.000 0.000 0.000", "Se 0.000 0.000 2.421", "Se 1.977 1.141 -0.807", "Se 0.000 -2.283 -0.807", "Se -1.977 1.141 -0.807", "Zn 2.000 1.155 -3.263", "Zn -1.998 -1.154 3.265", "Zn 1.998 -1.154 3.265", "Zn 0.000 -2.310 -3.263", "Zn 0.000 2.307 3.265", "Zn -2.000 1.155 -3.264", "Zn 2.000 3.463 -0.001", "Zn 3.999 0.001 -0.001", "Zn -1.998 -3.464 -0.001", "Zn 1.999 -3.464 -0.001", "Zn -3.999 0.001 -0.002", "Zn -2.000 3.463 -0.001"]}, "run_times": ["r²SCAN relaxation of the perfect crystal, in the DFT code (2 atoms): 9 s on 8 vCPUs (AMD EPYC).", "r²SCAN relaxation of a fault, with single points of it and of the perfect crystal, in the DFT code (16 atoms): 96 s on 16 vCPUs (AMD EPYC).", "a search of a guest's sites and forms on the learned potential PET-MAD (192 atoms): 95 s on 16 vCPUs (AMD EPYC).", "r²SCAN runs of the wide cell without a guest, in the DFT code, 2 runs (192 atoms): 127 to 373 s each on 16 vCPUs (AMD EPYC, Intel Xeon).", "r²SCAN relaxation and single point of a guest at one site, in the DFT code, 5 runs (192 atoms): 1,525 to 2,440 s each on 16 vCPUs (AMD EPYC, Intel Xeon).", "HSE06 single points on r²SCAN's structures, in the DFT code (192 atoms): 167 s on one H100.", "PBEsol search for the perfect crystal's volume, in the DFT code (2 atoms): 4 s on 8 vCPUs (AMD EPYC).", "PBEsol single points on r²SCAN's structures, in the DFT code, 4 runs (192 atoms): 503 to 723 s each on 16 vCPUs (AMD EPYC, AMD EPYC 9755, Intel Xeon)."]}